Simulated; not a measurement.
{"series": "Local modes of Ti_Zr–O_i in monoclinic ZrO₂, by charge", "what_changes": "the charge", "about": "These values are gathered from the members' own records, and the series may have further members that aren't given here. A pair of members is compared in the methods that have both. The methods disagree on it if two put it in opposite orders, each by more than any stated margin, and it's otherwise too close to tell if one is within that margin. Signs are counted likewise. A percentage is null where the mean size is within the margin. Agreement between methods doesn't show that they're right.", "quantities": [{"quantity": "the harmonic wavenumber of the highest local vibrational mode of the defect's light atoms and their neighbours, in cm⁻¹", "methods_and_checks": ["Plane-wave PAW DFT in VASP, by finite displacements, in cells of 64 to 224 sites. Each method relaxes the defect itself, on one fixed lattice. A mode counts as local only outside the host's phonon bands, so a defect with none may still vibrate faster than one whose mode lies in a gap between them. Another method's value is for the mode that is highest in r²SCAN, though it may not be that method's own highest. It's r²SCAN's value times their ratio, which may be from a smaller cell or fewer k-points. A small v is a vacancy. For modes of heavier atoms, r²SCAN passed a check against 45 measured lines in semiconductors, with none in an oxide. It found no mode for one. Its harmonic values of the rest were 2.0% off on average and 9% at worst, and its changes between defects in one host were 8% off, with the right sign in 269 of the 270 that were over 3%. HSE06 was about 2% off, and PBEsol and RPBE 3 to 4% too low."], "members": [{"member": "0", "note": "In r²SCAN it lies 11% above the host's phonon bands. The light atom with the largest share is O (50%), which is nearest to O at 1.47 Å and Zr at 2.12 Å. Its form may be metastable in r²SCAN.", "r²SCAN": 899.0, "HSE06": 985.0, "PBEsol": 892.0, "RPBE": 863.0}, {"member": "+1", "note": "In r²SCAN it lies 22% above the host's phonon bands. The light atom with the largest share is O (46%), which is nearest to O at 1.38 Å and Zr at 2.19 Å.", "r²SCAN": 987.0, "HSE06": 1138.0, "PBEsol": 979.0, "RPBE": 941.0}, {"member": "+2", "note": "In r²SCAN it lies 7% above the host's phonon bands. The light atom with the largest share is O (49%), which is nearest to O at 1.45 Å and O at 1.48 Å.", "r²SCAN": 859.0, "HSE06": 957.0, "PBEsol": 841.0, "RPBE": 812.0}], "agreement": {"margin": 10.0, "all methods": {"on_each_member's_sign": {"agree": 3, "disagree": 0}, "on_each_pair's_order": {"agree": 3, "disagree": 0}}, "HSE06 against r²SCAN": {"on_each_member's_sign": {"agree": 3, "disagree": 0}, "on_each_pair's_order": {"agree": 3, "disagree": 0}, "mean_difference": 112.0, "mean_absolute_difference_as_percent_of_the_mean_size": 12.2, "mean_absolute_difference_in_changes_between_members_as_percent_of_their_mean_size": 50.8}, "PBEsol against r²SCAN": {"on_each_member's_sign": {"agree": 3, "disagree": 0}, "on_each_pair's_order": {"agree": 3, "disagree": 0}, "mean_difference": -11.0, "mean_absolute_difference_as_percent_of_the_mean_size": 1.2, "mean_absolute_difference_in_changes_between_members_as_percent_of_their_mean_size": 8.6}, "RPBE against r²SCAN": {"on_each_member's_sign": {"agree": 3, "disagree": 0}, "on_each_pair's_order": {"agree": 3, "disagree": 0}, "mean_difference": -43.0, "mean_absolute_difference_as_percent_of_the_mean_size": 4.7, "mean_absolute_difference_in_changes_between_members_as_percent_of_their_mean_size": 8.6}}}]}